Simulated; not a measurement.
{"formula": "CaAg4As2", "space_group": "R-3m", "property": "plasma frequency and Fermi velocity", "method": {"name": "r²SCAN", "program": "The DFT code and BoltzTraP2 26.3.1", "known_error": "In our tests on 28 metals, its plasma frequencies missed the measured ones by 13% in the median and were mostly too high, most of all in the magnets Fe and FeSn, at 1.7 and 2.6 times the measured."}, "notes": ["BoltzTraP2 interpolated the bands from 396 irreducible k-points. The sums over the Fermi surface are at 300 K, without spin–orbit coupling. The plasma frequency is Drude's, unscreened. All electrons are taken to have one mean free path λ, which isn't calculated. Correlations that make electrons heavier are left out."], "structure": {"cell": {"a": 4.542, "c": 23.365}, "sites": [["Ca", "3a", 0, 0, 0], ["Ag", "6c", 0, 0, 0.1456], ["Ag", "6c", 0, 0, 0.4275], ["As", "6c", 0, 0, 0.2613]], "relaxed_in": "r²SCAN", "starting_structure": "a guess, made by putting other elements into another crystal's structure, and relaxing or resizing it with learned potentials"}, "values": {"plasma_frequency_eV": 1.7, "rms_fermi_velocity_1e5_m_per_s": 4.93, "resistivity_times_mean_free_path_1e-16_ohm_m2": 88.3, "lowest_plasma_frequency_eV": 1.68, "highest_plasma_frequency_eV": 1.74, "resistivity_times_mean_free_path_along_best_axis_1e-16_ohm_m2": 85.1, "resistivity_times_mean_free_path_along_worst_axis_1e-16_ohm_m2": 95.6}, "ground_state": {"method": "r²SCAN", "program": "dft", "energy_above_hull_meV_per_atom": 36, "magnetic_order": "none"}, "notes_on_the_results": {"notes": ["The plasma frequency is 1.68 eV in the ab plane and 1.74 along c, with a root mean square of 1.70. On their own k-mesh, these sums have 0.091 states per eV and atom at the Fermi level.", "The resistivity times λ is 85.1 × 10⁻¹⁶ Ω m² in the ab plane and 95.6 along c, with a harmonic mean of 88.3."]}, "run_times": {"this_property": ["r²SCAN single point with band energies, 2 runs (7 atoms, 392 k-points): 15 s (bands at 58 k-points) and 26 s (bands at 169 k-points) on 4 vCPUs (AMD EPYC).", "r²SCAN single point with band energies, 3 runs (7 atoms, 392 k-points): from 10 s (bands at 396 k-points) to 14 s (bands at 320 k-points) on 16 vCPUs (AMD EPYC), summing to 37 s.", "BoltzTraP2, band interpolation and Boltzmann transport, 3 runs (7 atoms, 3 bands): from 4 s (58 irreducible k-points) to 6 s (396 irreducible k-points) on 4 vCPUs (AMD EPYC), summing to 15 s.", "Together these used 14 vCPU-minutes."]}}